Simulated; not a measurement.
{"material": "Fm-3m BaTe(100) on I-43d Bi₄Si₃O₁₂(100)", "family": "junctions of semiconductors and insulators", "design": {"substrate": "Bi4Si3O12", "film": "BaTe", "fit": 1}, "method": "One abrupt interface between two stoichiometric slabs in vacuum, at 0 K, with the film strained to the substrate. Indices are on the axes of each space group's standard setting. Each crystal was relaxed beforehand in r²SCAN+rVV10 in VASP. The learned potential PET-MAD ranked its faces and endings, and with D3 chose the arrangement, and but for magnetic metals and some other magnets set the film's thinning and inner displacements and each slab's far face, which DFT holds as they are. r²SCAN+rVV10 in our DFT code (PAW, 480 eV, dipole correction) relaxed up to 6 Å on each side of the interface, and the same atoms of each slab alone, for up to three pairs of endings. The values are those of the pair with the highest work of separation less the cost of its two cuts, which is the potential's less what the bare slabs gain in DFT. Band edges are those of the unstrained bulk crystals in HSE06, plus any spin–orbit shift from r²SCAN in VASP, lined up by the atoms' potentials in each slab's middle, and followed to the interface along any field there.", "check_against_measurements": {"summary": "The valence offsets were compared with published measurements on 103 pairs, whatever face was measured, and the conduction offsets on 40, many of them derived from measured gaps. They were 0.91 and 0.93 eV off (root mean square). Half of the valence offsets were within 0.38 eV, but 19 missed by over 1 eV, and the worst by 3.9 eV. Sorted afterwards, those with a face that is said to be made neutral by a partly filled plane, or with a warning of a field, did no better than predicting no change, and those with a gap of over 6 eV were about 1.2 eV off. The work and the dipole are unchecked. About a fifth of the library was added after this comparison: most of its magnets, ordered alloys and semimetals, every crystal of over 24 atoms, and those with Pr, Nd or a noble gas.", "properties": {"valence offset": {"bar": "missed, with a mean error in a change of 0.92 eV, against a bar of 0.35 and 1.76 for predicting no change", "least_change_taken_as_resolved": "0.95 eV"}, "conduction offset": {"bar": "missed, with a mean error in a change of 0.70 eV, against a bar of 0.35 and 1.42 for predicting no change", "least_change_taken_as_resolved": "0.95 eV"}}}, "warnings": ["Only those faces of Bi₄Si₃O₁₂ that have small cells were tried, so it may have one of lower energy.", "Nothing tests how far the two crystals would react in time, or whether this interface could be grown. Other faces, endings or oxygen contents can give very different values."], "caution": "Some of these results are doubtful; see the notes after them.", "substrate": {"formula": "Bi4Si3O12", "space_group": "I-43d", "lattice_lengths_A": [10.239, 10.239, 10.239], "face": "(100)", "cells_in_the_ending": 1, "outer_planes_before_relaxing": "O, O at 0.6 Å, Si at 1.2 Å, O₃ at 1.7 Å (the cut goes through a plane of Si₂, and leaves it partly filled, with Si)", "on_the_relaxed_bare_face": "each element's outermost atom lies at a depth of 0.0 Å for O, 1.1 Å for Bi and 1.2 Å for Si", "r2scan_rvv10_gap_without_spin_orbit_coupling_eV": 4.54, "spin_orbit_coupling_included": true, "bare_ionisation_energy_eV": 7.7}, "film": {"formula": "BaTe", "space_group": "Fm-3m", "lattice_lengths_A": [7.02, 7.02, 7.02], "face": "(100)", "cells_in_the_ending": 1, "outer_planes_before_relaxing": "BaTe, BaTe at 3.5 Å", "on_the_relaxed_bare_face": "each element's outermost atom lies at a depth of 0.0 Å for Te and 0.1 Å for Ba", "note": "The lattice lengths are the unstrained crystal's, and the bare levels the strained film's.", "r2scan_rvv10_gap_without_spin_orbit_coupling_eV": 1.92, "spin_orbit_coupling_included": true, "bare_ionisation_energy_eV": 4.68}, "fit": "4 cells of BaTe(100) on 1 of Bi₄Si₃O₁₂(100), with [01-1] along [001], in 104.8 Å² and 200 atoms; the film is strained by +3.1% and +3.1% in the plane and −0.7% along its normal", "values": {"valence_offset_eV": 2.43, "work_of_separation_J_per_m2": 0.71, "shortest_distance_across_A": 2.48, "interface_dipole_eV": -0.59, "alignment": "straddling (type I), with the lower conduction edge in BaTe and the higher valence edge in BaTe"}, "standard_errors": {}, "definitions": {"valence_offset_eV": "The film's valence edge less the substrate's.", "work_of_separation_J_per_m2": "The energy to part the interface into two relaxed slabs, with the film still strained.", "shortest_distance_across_A": "The shortest distance between an atom of the substrate and one of the film.", "interface_dipole_eV": "How far joining raises the film's levels against the substrate's, from where a common vacuum level puts them."}, "search": ["the learned potential PET-MAD, with D3's dispersion, relaxed 32 placings, and has a work of separation of 0.75 J/m² for this one", "Bi₄Si₃O₁₂ ends, before relaxing and in one cell of its face, in O, O at 0.6 Å, Si at 1.2 Å, O₃ at 1.7 Å (the cut goes through a plane of Si₂, and leaves it partly filled, with Si)", "BaTe ends, before relaxing and in one cell of its face, in BaTe, BaTe at 3.5 Å"], "bonding": "shortest distance across 2.48 Å (Ba–O, the film's atom first); contacts within 1.17 times their covalent radii and 0.7 Å of both atoms' shortest: Ba–O 6.7 per nm² at 2.48–2.92 Å, Te–Bi 2.9 per nm² at 2.86–3.21 Å, Ba–Si 1.9 per nm² at 3.22–3.37 Å", "structure": {"cell_A": [[10.239, 0.0, 0.0], [0.0, 10.239, 0.0], [0.0, 0.0, 53.76]], "symbols": "O O Si O O O Bi Bi O Si O O Bi Bi O O O O Si Si O O O O Bi Bi O O Si O O Bi Bi O O O O Si Si O O O O Bi Bi O O Si O O Bi Bi O O O O Si Si O O O O Bi Bi O O Si O O Bi Bi O O O O Si Si O O O O Bi Bi O O Si O O Bi Bi O O O O Si Si O O O O Bi Bi O O Si O O Bi Bi O O O O Si Si O O O O Bi Bi O O Si O O Bi Bi O O O O Si Si O O O O Bi Bi O O Si O Bi Bi O O O Si O O Ba Te Ba Te Ba Te Ba Te Ba Te Ba Te Ba Te Ba Te Ba Te Ba Te Ba Te Ba Te Ba Te Ba Te Ba Te Ba Te Ba Te Ba Te Ba Te Ba Te Ba Te Ba Te Ba Te Ba Te", "substrate_atoms": 152, "positions_from_the_learned_potential_A": [[3.49, 2.33, 6.62], [5.06, 0.03, 6.67], [4.61, 1.43, 7.33], [4.05, 5.01, 7.77], [1.18, 4.82, 7.89], [3.74, 0.78, 8.63], [1.82, 2.1, 8.14], [3.84, 8.92, 7.89], [5.82, 2.28, 8.08], [2.65, 5.07, 8.57], [5.63, 8.19, 8.53], [9.8, 1.55, 8.52], [9.57, 5.41, 9.26], [5.77, 4.24, 8.88], [7.5, 6.41, 9.21], [8.19, 3.72, 8.89], [2.71, 3.66, 9.52], [2.65, 6.43, 9.44], [9.01, 2.44, 9.56], [6.51, 7.58, 9.74], [1.73, 1.22, 10.32], [3.14, 9.02, 10.15], [7.3, 8.87, 10.43], [8.12, 1.49, 10.55], [9.4, 9.43, 10.63], [5.98, 0.85, 10.57], [10.0, 3.43, 10.54], [5.53, 6.95, 10.9], [2.54, 0.01, 11.03], [5.63, 3.02, 11.01], [9.67, 7.29, 11.07], [1.87, 3.36, 11.54], [3.34, 6.97, 11.37], [3.84, 4.78, 11.8], [1.18, 5.47, 11.67], [1.36, 9.54, 11.95], [3.79, 0.63, 11.9], [0.01, 6.4, 12.3], [5.08, 3.88, 12.3], [8.9, 9.62, 12.68], [6.46, 0.61, 12.68], [9.02, 5.5, 12.91], [6.34, 4.73, 12.91], [6.85, 6.85, 13.13], [8.51, 3.39, 13.13], [0.61, 7.29, 13.52], [4.51, 2.95, 13.52], [7.68, 0.0, 13.58], [0.39, 3.17, 13.64], [4.73, 7.06, 13.64], [4.29, 0.83, 14.03], [0.83, 9.41, 14.03], [2.17, 1.34, 14.24], [2.95, 8.9, 14.24], [7.06, 9.02, 14.47], [8.29, 1.22, 14.47], [3.84, 7.68, 14.86], [1.28, 2.56, 14.86], [7.06, 6.34, 15.24], [8.29, 3.9, 15.24], [2.17, 3.78, 15.47], [2.95, 6.46, 15.47], [4.29, 4.29, 15.69], [0.83, 5.95, 15.69], [4.73, 8.29, 16.08], [0.39, 1.95, 16.08], [7.68, 5.12, 16.14], [0.61, 8.06, 16.2], [4.51, 2.17, 16.2], [6.85, 8.51, 16.59], [8.51, 1.73, 16.59], [9.02, 9.85, 16.8], [6.34, 0.39, 16.8], [6.46, 4.51, 17.03], [8.9, 5.73, 17.03], [5.12, 1.28, 17.42], [10.24, 8.96, 17.42], [3.78, 4.51, 17.8], [1.34, 5.73, 17.8], [3.9, 0.39, 18.03], [1.22, 9.85, 18.03], [1.73, 1.73, 18.25], [3.39, 8.51, 18.25], [5.73, 2.17, 18.63], [9.62, 8.06, 18.63], [2.56, 5.12, 18.7], [5.5, 8.29, 18.76], [9.85, 1.95, 18.76], [9.41, 5.95, 19.15], [5.95, 4.29, 19.15], [7.29, 6.46, 19.36], [8.06, 3.78, 19.36], [1.95, 3.9, 19.59], [3.17, 6.34, 19.59], [8.96, 2.56, 19.98], [6.4, 7.68, 19.98], [1.95, 1.22, 20.36], [3.17, 9.02, 20.36], [7.29, 8.9, 20.59], [8.06, 1.34, 20.59], [9.41, 9.41, 20.81], [5.95, 0.83, 20.81], [9.85, 3.17, 21.19], [5.5, 7.06, 21.19], [2.56, 0.0, 21.26], [5.73, 2.95, 21.32], [9.62, 7.29, 21.32], [1.73, 3.39, 21.71], [3.39, 6.85, 21.71], [3.9, 4.73, 21.92], [1.22, 5.5, 21.92], [1.35, 9.63, 22.16], [3.78, 0.59, 22.18], [0.0, 6.42, 22.57], [5.15, 3.84, 22.5], [8.92, 9.75, 22.93], [6.38, 0.49, 22.96], [8.97, 5.57, 23.16], [6.3, 4.77, 23.16], [6.85, 6.91, 23.36], [8.54, 3.43, 23.48], [0.63, 7.31, 23.78], [4.48, 2.94, 23.68], [7.67, 0.02, 23.86], [0.41, 3.38, 24.11], [4.68, 7.06, 24.06], [4.22, 0.81, 24.23], [0.78, 9.42, 24.25], [2.13, 1.42, 24.39], [2.96, 8.99, 24.48], [7.22, 8.95, 24.73], [8.16, 1.26, 24.78], [3.86, 7.88, 25.25], [1.27, 2.53, 25.23], [7.0, 6.37, 25.53], [7.91, 3.88, 25.55], [2.28, 3.55, 26.04], [3.03, 6.68, 26.05], [3.52, 4.8, 24.81], [0.84, 6.42, 26.94], [4.8, 8.68, 26.28], [0.33, 1.69, 26.23], [6.79, 4.87, 26.2], [0.86, 8.62, 26.79], [6.85, 8.22, 26.83], [8.62, 1.89, 26.95], [8.67, 9.9, 27.32], [5.19, 4.46, 26.04], [6.97, 4.96, 27.78], [9.85, 8.87, 27.85], [0.11, 9.33, 29.29], [9.11, 7.38, 27.8], [0.41, 2.43, 47.06], [8.09, 4.99, 47.14], [8.1, 5.0, 43.69], [0.41, 2.44, 43.66], [0.41, 2.43, 40.19], [8.09, 4.99, 40.19], [8.09, 4.99, 36.7], [0.41, 2.43, 36.7], [0.44, 2.53, 33.09], [8.1, 5.07, 33.23], [8.41, 5.49, 29.73], [0.01, 2.61, 29.55], [5.53, 2.43, 47.06], [2.97, 4.99, 47.14], [2.98, 5.0, 43.69], [5.53, 2.44, 43.66], [5.53, 2.43, 40.19], [2.97, 4.99, 40.19], [2.97, 4.99, 36.7], [5.53, 2.43, 36.7], [5.46, 2.45, 33.13], [3.0, 5.0, 33.27], [4.41, 4.73, 28.57], [5.37, 1.85, 29.74], [0.41, 7.55, 47.06], [8.09, 10.11, 47.14], [8.1, 10.12, 43.69], [0.41, 7.56, 43.66], [0.41, 7.55, 40.19], [8.09, 10.11, 40.19], [8.09, 10.11, 36.7], [0.41, 7.55, 36.7], [0.51, 7.5, 33.25], [8.16, 10.08, 33.43], [8.09, 0.04, 30.19], [1.65, 6.35, 29.67], [5.53, 7.55, 47.06], [2.97, 10.11, 47.14], [2.98, 10.12, 43.69], [5.53, 7.56, 43.66], [5.53, 7.55, 40.19], [2.97, 10.11, 40.19], [2.97, 10.11, 36.7], [5.53, 7.55, 36.7], [5.48, 7.54, 33.21], [2.89, 10.09, 33.16], [2.64, 9.87, 29.5], [5.7, 7.75, 29.82]], "relaxed_positions_A": [[3.49, 2.33, 6.62], [5.06, 0.03, 6.67], [4.61, 1.43, 7.33], [4.05, 5.01, 7.77], [1.18, 4.82, 7.89], [3.74, 0.78, 8.63], [1.82, 2.1, 8.14], [3.84, 8.92, 7.89], [5.82, 2.28, 8.08], [2.65, 5.07, 8.57], [5.63, 8.19, 8.53], [9.8, 1.55, 8.52], [9.57, 5.41, 9.26], [5.77, 4.24, 8.88], [7.5, 6.41, 9.21], [8.19, 3.72, 8.89], [2.71, 3.66, 9.52], [2.65, 6.43, 9.44], [9.01, 2.44, 9.56], [6.51, 7.58, 9.74], [1.73, 1.22, 10.32], [3.14, 9.02, 10.15], [7.3, 8.87, 10.43], [8.12, 1.49, 10.55], [9.4, 9.43, 10.63], [5.98, 0.85, 10.57], [10.0, 3.43, 10.54], [5.53, 6.95, 10.9], [2.54, 0.01, 11.03], [5.63, 3.02, 11.01], [9.67, 7.29, 11.07], [1.87, 3.36, 11.54], [3.34, 6.97, 11.37], [3.84, 4.78, 11.8], [1.18, 5.47, 11.67], [1.36, 9.54, 11.95], [3.79, 0.63, 11.9], [0.01, 6.4, 12.3], [5.08, 3.88, 12.3], [8.9, 9.62, 12.68], [6.46, 0.61, 12.68], [9.02, 5.5, 12.91], [6.34, 4.73, 12.91], [6.85, 6.85, 13.13], [8.51, 3.39, 13.13], [0.61, 7.29, 13.52], [4.51, 2.95, 13.52], [7.68, 0.0, 13.58], [0.39, 3.17, 13.64], [4.73, 7.06, 13.64], [4.29, 0.83, 14.03], [0.83, 9.41, 14.03], [2.17, 1.34, 14.24], [2.95, 8.9, 14.24], [7.06, 9.02, 14.47], [8.29, 1.22, 14.47], [3.84, 7.68, 14.86], [1.28, 2.56, 14.86], [7.06, 6.34, 15.24], [8.29, 3.9, 15.24], [2.17, 3.78, 15.47], [2.95, 6.46, 15.47], [4.29, 4.29, 15.69], [0.83, 5.95, 15.69], [4.73, 8.29, 16.08], [0.39, 1.95, 16.08], [7.68, 5.12, 16.14], [0.61, 8.06, 16.2], [4.51, 2.17, 16.2], [6.85, 8.51, 16.59], [8.51, 1.73, 16.59], [9.02, 9.85, 16.8], [6.34, 0.39, 16.8], [6.46, 4.51, 17.03], [8.9, 5.73, 17.03], [5.12, 1.28, 17.42], [10.24, 8.96, 17.42], [3.78, 4.51, 17.8], [1.34, 5.73, 17.8], [3.9, 0.39, 18.03], [1.22, 9.85, 18.03], [1.73, 1.73, 18.25], [3.39, 8.51, 18.25], [5.73, 2.17, 18.63], [9.62, 8.06, 18.63], [2.56, 5.12, 18.7], [5.5, 8.29, 18.76], [9.85, 1.95, 18.76], [9.41, 5.95, 19.15], [5.95, 4.29, 19.15], [7.29, 6.46, 19.36], [8.06, 3.78, 19.36], [1.95, 3.9, 19.59], [3.17, 6.34, 19.59], [8.96, 2.56, 19.98], [6.4, 7.68, 19.98], [1.95, 1.22, 20.36], [3.17, 9.02, 20.36], [7.29, 8.9, 20.59], [8.06, 1.34, 20.59], [9.41, 9.41, 20.81], [5.95, 0.83, 20.81], [9.85, 3.17, 21.19], [5.5, 7.06, 21.19], [2.56, 0.0, 21.26], [5.73, 2.95, 21.32], [9.62, 7.29, 21.32], [1.73, 3.39, 21.71], [3.39, 6.85, 21.71], [3.9, 4.73, 21.92], [1.22, 5.5, 21.92], [1.35, 9.64, 22.15], [3.78, 0.6, 22.17], [0.0, 6.42, 22.58], [5.16, 3.85, 22.5], [8.91, 9.72, 22.89], [6.38, 0.5, 22.92], [8.98, 5.58, 23.18], [6.3, 4.78, 23.16], [6.86, 6.91, 23.39], [8.54, 3.41, 23.53], [0.66, 7.33, 23.76], [4.48, 2.94, 23.68], [7.68, 0.03, 23.83], [0.42, 3.37, 24.09], [4.67, 7.08, 24.04], [4.22, 0.81, 24.23], [0.79, 9.42, 24.26], [2.15, 1.43, 24.39], [2.95, 8.99, 24.46], [7.21, 8.97, 24.71], [8.18, 1.28, 24.71], [3.86, 7.88, 25.24], [1.27, 2.54, 25.23], [6.97, 6.39, 25.54], [7.91, 3.91, 25.54], [2.27, 3.57, 26.04], [3.04, 6.69, 26.03], [3.52, 4.8, 24.82], [0.85, 6.41, 26.94], [4.79, 8.7, 26.26], [0.32, 1.69, 26.2], [6.78, 4.88, 26.21], [0.87, 8.61, 26.73], [6.85, 8.25, 26.85], [8.64, 1.9, 27.04], [8.69, 9.92, 27.33], [5.19, 4.45, 26.04], [6.97, 4.94, 27.79], [9.88, 8.88, 27.81], [0.17, 9.34, 29.24], [9.13, 7.4, 27.79], [0.44, 2.41, 47.05], [8.11, 4.97, 47.13], [8.12, 4.97, 43.68], [0.43, 2.41, 43.66], [0.43, 2.41, 40.18], [8.11, 4.97, 40.18], [8.11, 4.97, 36.7], [0.43, 2.41, 36.7], [0.47, 2.49, 33.15], [8.12, 5.01, 33.19], [8.44, 5.49, 29.72], [0.08, 2.59, 29.49], [5.56, 2.41, 47.05], [2.99, 4.97, 47.13], [3.0, 4.97, 43.68], [5.55, 2.41, 43.66], [5.55, 2.41, 40.18], [2.99, 4.97, 40.18], [2.99, 4.97, 36.7], [5.55, 2.41, 36.7], [5.48, 2.4, 33.12], [3.03, 4.95, 33.21], [4.4, 4.69, 28.58], [5.47, 1.8, 29.63], [0.44, 7.53, 47.05], [8.11, 10.09, 47.13], [8.12, 10.09, 43.68], [0.43, 7.53, 43.66], [0.43, 7.53, 40.18], [8.11, 10.08, 40.18], [8.11, 10.08, 36.7], [0.43, 7.53, 36.7], [0.53, 7.47, 33.27], [8.18, 10.04, 33.42], [8.16, -0.04, 30.19], [1.68, 6.36, 29.67], [5.56, 7.53, 47.05], [2.99, 10.09, 47.13], [3.0, 10.09, 43.68], [5.55, 7.53, 43.66], [5.55, 7.53, 40.18], [2.99, 10.08, 40.18], [2.99, 10.08, 36.7], [5.55, 7.53, 36.7], [5.5, 7.5, 33.23], [2.9, 10.06, 33.1], [2.69, 9.83, 29.49], [5.72, 7.71, 29.8]], "largest_force_eV_per_A": 0.053}, "notes_on_the_results": {"known_limit": "Our DFT code often warns that a k-mesh, which is shifted off Γ, lacks the crystal's symmetry. For 107 bulk crystals with that warning, the HSE06 gaps were within 0.1 eV of VASP's. Its effect on the slabs is untested. ", "warnings": ["Bi₄Si₃O₁₂'s bare levels, and so the dipole, are those of its partly filled plane, and may be far from a real surface's. So may the line-up, where the crystals hardly bond.", "The joined cell has rearranged, moving an atom of O in Bi₄Si₃O₁₂ by 2.1 Å and an atom of Ba in BaTe by 1.8 Å, and another search could end elsewhere.", "Alone, the slab of Bi₄Si₃O₁₂ has rearranged, moving an atom of O by 2.1 Å. Its bare levels are that slab's, and the work is measured against it."]}, "run_times": ["structure search with the learned potential PET-MAD and D3 (200 atoms): 943 s on 16 vCPUs (AMD EPYC).", "r²SCAN+rVV10 potentials and edges of a bulk crystal in our DFT code, 2 runs (2 to 38 atoms): 9 to 25 s each on 16 vCPUs (AMD EPYC).", "HSE06 band edges of a bulk crystal in our DFT code (38 atoms): 42 s on 60 vCPUs (AMD EPYC).", "HSE06 band edges of a bulk crystal in our DFT code (2 atoms): 9 s on 16 vCPUs (AMD EPYC).", "r²SCAN+rVV10 relaxation of a slab in our DFT code, 3 runs (48 to 200 atoms): 32 to 946 s each on 16 vCPUs (AMD EPYC).", "r²SCAN+rVV10 single point of a slab in our DFT code, 3 runs (48 to 200 atoms): 28 to 141 s each on 16 vCPUs (AMD EPYC)."]}